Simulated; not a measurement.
{"film": "amorphous In–Ga oxide (In:Ga = 1:1)", "defect": "an added H₂ molecule", "series": "H₂ molecules in amorphous In–Ga oxide (In:Ga = 1:1), from site to site", "method": "Plane-wave PAW DFT in our DFT code, at the one k-point (¼, ¼, ¼) and at the film's own fixed lattice. r²SCAN found the structures, with the middle of a smooth cutoff at 330 eV in the searches and then at 540 eV. HSE06, DD-PBE0 and HISS are single points at those structures, at 510 eV. DD-PBE0 has 1/ε∞ = 0.275 of exact exchange, by the film's calculated ε∞, and HISS is a double range-separated hybrid. An even number of electrons was relaxed without spin, and then tested for a lower magnetic state in r²SCAN, but in the hybrids only at saddles with a narrow gap. \"HSE06, relaxed\" is no single point, but has each structure converged again in HSE06. At each charge DFT relaxed starting structures about the site, and for a full shell that stayed there a learned potential proposed more. The lowest form at the site was taken, which needn't be the lowest in the cell. Where hops were searched, it then settled, step by step, into any lower minimum that it reaches with its electrons kept, either over less than 0.2 eV or, if that minimum is no hop away, by a way no higher than its lowest hop. Values are for the settled form unless they say otherwise. Only intact H₂ was searched, and a split pair may lie lower. Its turning is treated as a harmonic vibration, which is crude in a wide void. A hop moves an O or H by over 1.5 Å to another site, or changes what an H is bonded to. It keeps any trapped electrons at every minimum and saddle on its way, and in r²SCAN has a barrier back of at least 0.15 eV. Its barrier is r²SCAN's highest saddle over the start, with no zero-point energy or correction for images. Where it has several, those within 0.1 eV of that one were tested too, and some lower ones, as where its prefactor is large. Its rate adds the waiting time over any of them that lengthens the wait by a quarter or more in some method. An untested one may still be the slowest. A rate is along that one way, and counts no time in any minimum but the start. A hop's end may fall further. A single hop may be undone, so these aren't the activation energies of diffusion. Climbing-image nudged elastic bands (NEBs) ran towards the likeliest neighbouring minima. A saddle was sought at each hump, and any that converged was relaxed down both sides, until saddles, or NEBs with no hump, joined the two ends, or a few rounds had run. The lowest hops found are given, with each sort of end in turn. Rates are from harmonic transition-state theory with quantum modes and no thermal expansion, times Skodje and Truhlar's tunnelling factor for a parabolic barrier. A prefactor is one saddle's rate divided by exp(−barrier/kT), so it includes the zero-point energy, which the barrier leaves out. Every method's rate has r²SCAN's prefactor, in which any other mode within 15 cm⁻¹ of zero counts as 15. The modes are the whole cell's, at the lower cutoff. Structures and charges are r²SCAN's. In, Ga and Zn count as bonded to O within 2.65, 2.35 and 2.5 Å, and to H within 2.45, 2.2 and 2.25. A bond to O is broken or made if it passes that by 0.15 Å on both sides. Coordinates are in Å from the O, the vacant site, the H or the middle of two H.", "film's_making": "The film is modelled by 8 cubic, periodic and stoichiometric cells of 180 atoms, with no surface and no hydrogen of their own. A learned potential cooled each from a melt, at 10 K/ps from 1,900 to 700 K, at no pressure. r²SCAN relaxed the cells to zero pressure, though a cube keeps a shear stress of about 1 GPa, and aged them: it put a vacancy (neutral, and +2) or a proton at each O, or a hydride beside each metal atom, relaxed, undid that and relaxed again, and kept any form that was over 0.04 eV lower with no O–O or metal–metal bond. A wider search can still find lower ones. A sputtered or ALD film isn't made so, and its structure may differ.", "known_errors": "At 34 sites r²SCAN's search was repeated with twice the effort and another seed. Of their 50 lowest barriers, 37 stayed within 0.05 eV. The rest moved by a median of 24%, and three several-fold, mostly as the defect began in another form. At the full cutoff and with opposite finite differences, 12 hops' r²SCAN prefactors moved by 0.08 of a decade (root mean square; 20%), but the harmonic approximation itself wasn't tested. Converged again in cells eight times as large, in r²SCAN at the lower cutoff, 61 barriers moved by 0.10 eV (root mean square; 12% of their mean), and most where the defect rearranges the film widely. Nine more had saddles whose filled level lay over r²SCAN's conduction edge or within 0.3 eV of it, and at least four of those ionised. Even with their electrons kept at the defect, the nine fell by 25% on average (17% in HSE06 at those structures), and two by over 75%. At the same structures, 31 r²SCAN barriers differed in VASP by 0.05 eV (root mean square; 6%). Against the RPA at the same structures, 36 barriers of defects with H were on average 12% lower in r²SCAN, and 7 to 8% in HSE06 and DD-PBE0, while HISS's scattered by 12%. For 24 of bare vacancies, the root mean square difference was 5% in HSE06 and DD-PBE0, 10% in r²SCAN and 14% in HISS.", "lab_check": "We found no measured barrier or rate that is known to be this defect's, so these values are unchecked. Models of films' anneals and transistors' drift that were built on like calculations have missed their tests against measurements.", "cell": {"atoms": "In36 Ga36 O108", "side_Å": 13.21, "film's_density_g/cm³": 6.02}, "site": "cell 2, site 78, an O that was chosen beside its cell's widest void", "charges": [{"charge": "0", "start": {"hydrogen_is": "H₂", "hydrogen": [{"nearest_O_Å": 2.358, "other_H_Å": 0.747, "Bader_charge_e": -0.03}, {"nearest_O_Å": 2.241, "other_H_Å": 0.747, "Bader_charge_e": 0.01}]}, "search": "33 relaxations at neighbouring places, 28 NEBs and 26 saddles", "ionising": "It can give electrons to the conduction band, as it becomes two hydroxyls. In r²SCAN the lowest such way found has its top 2.03 eV over the start. That is only an upper bound, and has no rate, since the band lies well over its true edge at this k-point.", "hops": [{"hop": "from H₂ to one H on metal and a hydroxyl", "saddles_on_the_way": 1, "H_moves_Å": [1.9, 2.08], "film's_change": {"furthest_move": "O by 0.33 Å"}, "saddle": {"its_unstable_mode_moves_most": "H", "hydrogen": [{"nearest_O_Å": 2.224, "its_metals": "Ga at 1.82 Å (4 O)", "other_H_Å": 0.899, "Bader_charge_e": -0.37}, {"nearest_O_Å": 1.33, "next_O_Å": 2.39, "between_those_O_Å": 2.72, "nearest_O's_metals": "Ga at 1.89 Å (5 O), In at 2.05 Å (6 O), In at 2.33 Å (6 O)", "its_metals": "Ga at 2.13 Å (4 O)", "other_H_Å": 0.899, "Bader_charge_e": 0.38}], "atoms_within_3.5_Å_of_the_moving_H_xyz": "H 0.00 0.00 0.00; H -0.23 0.68 0.54; O 0.23 -1.11 -0.70; Ga -1.54 1.38 -0.50; O -2.34 -0.39 -0.20; Ga -1.46 -1.66 -1.35; O -0.53 1.45 -2.08; O 2.10 1.40 0.71; In 1.20 -2.34 0.63; O -1.18 2.83 0.66; O 1.83 -1.07 2.32; Ga 2.05 0.74 2.40; O 2.94 -1.57 -0.87", "imaginary_wavenumber_cm⁻¹": 565}, "end": {"hydrogen_is": "one H on metal and a hydroxyl", "hydrogen": [{"nearest_O_Å": 2.352, "its_metals": "Ga at 1.63 Å (4 O)", "other_H_Å": 1.419, "Bader_charge_e": -0.45}, {"nearest_O_Å": 0.997, "next_O_Å": 2.52, "between_those_O_Å": 2.72, "nearest_O's_metals": "Ga at 1.95 Å (5 O), In at 2.08 Å (6 O), In at 2.45 Å (6 O)", "other_H_Å": 1.419, "Bader_charge_e": 0.59}]}, "end_over_the_start_eV": {"r²SCAN": 0.31, "HSE06": 0.26, "DD-PBE0": 0.26, "HISS": 0.33, "HSE06, relaxed": 0.26}, "barrier_eV": {"r²SCAN": 0.54, "HSE06": 0.55, "DD-PBE0": 0.56, "HISS": 0.64, "HSE06, relaxed": 0.55}, "barrier's_range_across_methods": {"eV": 0.1, "percent_of_their_mean": 17}, "zero-point_change_eV": -0.01, "rates": {"100 °C": {"prefactor_THz": 4.2, "log10_of_the_rate_per_second": {"r²SCAN": 5.3, "HSE06": 5.3, "DD-PBE0": 5.0, "HISS": 4.0, "HSE06, relaxed": 5.2}, "range_in_decades": 1.3, "H's_rate_over_D's": 1.7}, "250 °C": {"prefactor_THz": 2.8, "log10_of_the_rate_per_second": {"r²SCAN": 7.2, "HSE06": 7.2, "DD-PBE0": 7.0, "HISS": 6.3, "HSE06, relaxed": 7.1}, "range_in_decades": 0.9, "H's_rate_over_D's": 1.7}, "400 °C": {"prefactor_THz": 2.1, "log10_of_the_rate_per_second": {"r²SCAN": 8.3, "HSE06": 8.2, "DD-PBE0": 8.1, "HISS": 7.5, "HSE06, relaxed": 8.2}, "range_in_decades": 0.7, "H's_rate_over_D's": 1.7}}}, {"hop": "from H₂ to one H on metal and a hydroxyl", "saddles_on_the_way": 1, "H_moves_Å": [1.83, 2.63], "film's_change": {"furthest_move": "O by 0.32 Å"}, "saddle": {"its_unstable_mode_moves_most": "H", "hydrogen": [{"nearest_O_Å": 2.204, "its_metals": "Ga at 1.78 Å (4 O)", "other_H_Å": 0.953, "Bader_charge_e": -0.4}, {"nearest_O_Å": 1.27, "next_O_Å": 2.58, "between_those_O_Å": 3.36, "nearest_O's_metals": "Ga at 1.87 Å (4 O), In at 2.25 Å (6 O), In at 2.30 Å (5 O)", "other_H_Å": 0.953, "Bader_charge_e": 0.4}], "atoms_within_3.5_Å_of_the_moving_H_xyz": "H 0.00 0.00 0.00; H -0.91 -0.27 0.08; O 1.21 0.31 0.22; Ga 1.28 -0.31 1.98; Ga -2.22 0.36 -0.96; O -0.44 -2.18 -1.32; Ga -0.96 1.76 1.72; O -1.94 1.85 0.18; O -0.27 0.45 2.81; O -1.24 0.45 -2.56; O 1.06 -2.10 1.84; In 1.74 2.45 -0.25; In 2.65 -0.57 -1.34; O 1.88 1.24 -2.14; In 0.45 -3.32 0.10; O 0.61 2.86 1.67; O -3.03 -1.39 -0.66", "imaginary_wavenumber_cm⁻¹": 704}, "end": {"hydrogen_is": "one H on metal and a hydroxyl", "hydrogen": [{"nearest_O_Å": 2.325, "its_metals": "Ga at 1.66 Å (4 O)", "other_H_Å": 1.478, "Bader_charge_e": -0.46}, {"nearest_O_Å": 0.998, "next_O_Å": 2.6, "between_those_O_Å": 3.32, "nearest_O's_metals": "Ga at 1.91 Å (4 O), In at 2.36 Å (5 O), In at 2.36 Å (6 O)", "other_H_Å": 1.478, "Bader_charge_e": 0.58}]}, "end_over_the_start_eV": {"r²SCAN": 0.56, "HSE06": 0.48, "DD-PBE0": 0.48, "HISS": 0.53, "HSE06, relaxed": 0.49}, "barrier_eV": {"r²SCAN": 0.74, "HSE06": 0.74, "DD-PBE0": 0.75, "HISS": 0.82, "HSE06, relaxed": 0.75}, "barrier's_range_across_methods": {"eV": 0.09, "percent_of_their_mean": 11}, "zero-point_change_eV": -0.02, "rates": {"100 °C": {"prefactor_THz": 12.0, "log10_of_the_rate_per_second": {"r²SCAN": 3.1, "HSE06": 3.1, "DD-PBE0": 2.9, "HISS": 2.0, "HSE06, relaxed": 2.9}, "range_in_decades": 1.2, "H's_rate_over_D's": 2.2}, "250 °C": {"prefactor_THz": 6.9, "log10_of_the_rate_per_second": {"r²SCAN": 5.7, "HSE06": 5.7, "DD-PBE0": 5.6, "HISS": 4.9, "HSE06, relaxed": 5.6}, "range_in_decades": 0.8, "H's_rate_over_D's": 2.0}, "400 °C": {"prefactor_THz": 4.8, "log10_of_the_rate_per_second": {"r²SCAN": 7.1, "HSE06": 7.1, "DD-PBE0": 7.0, "HISS": 6.5, "HSE06, relaxed": 7.0}, "range_in_decades": 0.6, "H's_rate_over_D's": 1.9}}}, {"hop": "H₂ moves to another place", "saddles_on_the_way": 1, "at_the_highest": "a rearrangement on the way", "H_moves_Å": [2.31, 3.06], "film's_change": {"furthest_move": "Ga by 0.89 Å", "move_over_0.5_Å": "1 Ga and 2 O", "bonds_broken": "1 In–O and 1 Ga–O", "bonds_made": "1 In–O and 2 Ga–O"}, "saddle": {"its_unstable_mode_moves_most": "Ga", "hydrogen": [{"nearest_O_Å": 1.954, "other_H_Å": 0.746, "Bader_charge_e": 0.13}, {"nearest_O_Å": 2.286, "other_H_Å": 0.746, "Bader_charge_e": -0.15}], "moving_O's_metals": "Ga at 1.83 Å (4 O), In at 2.22 Å (6 O), In at 2.32 Å (6 O), Ga at 2.33 Å (5 O)", "atoms_within_3.5_Å_of_the_moving_O_xyz": "O 0.00 0.00 0.00; Ga -0.84 1.06 -1.24; In -0.25 -0.78 2.06; In 1.51 1.61 0.72; Ga 1.84 -0.75 -1.23; O 0.56 2.36 -1.26; O 2.83 0.00 0.12; O 0.86 0.86 2.60; O 1.02 -0.07 -2.69; O 1.34 -2.50 -1.27; O -2.09 2.28 -0.42; O 1.60 -1.99 1.88; O -1.32 -2.51 1.55; O -2.54 0.07 2.11; H -0.12 -3.45 0.33; O -1.94 1.00 -2.71"}, "end": {"hydrogen_is": "H₂", "hydrogen": [{"nearest_O_Å": 2.014, "other_H_Å": 0.745, "Bader_charge_e": 0.11}, {"nearest_O_Å": 2.313, "other_H_Å": 0.745, "Bader_charge_e": -0.13}]}, "end_over_the_start_eV": {"r²SCAN": 0.77, "HSE06": 0.76, "DD-PBE0": 0.75, "HISS": 0.71}, "barrier_eV": {"r²SCAN": 0.97, "HSE06": 1.03, "DD-PBE0": 1.04, "HISS": 1.11, "HSE06, relaxed": 1.04}, "barrier's_range_across_methods": {"eV": 0.14, "percent_of_their_mean": 13}, "notes": ["At the end, relaxing in HSE06 led to another structure, with a move of 3.0 Å, so that has no value.", "It has no rates, as the start or the saddle has another imaginary mode, or the saddle none."]}]}], "note_on_the_runs": "A run of rough relaxations has up to four, with the time of all and the steps of the longest.", "run_times": ["rough r²SCAN relaxations of a search, in our DFT code, 9 runs (182 atoms): 147 to 815 s each on 8 vCPUs (AMD EPYC).", "rough r²SCAN bands, with their saddles and descents, in our DFT code, 28 runs (182 atoms): 154 to 2,948 s each on 8 vCPUs (AMD EPYC).", "r²SCAN saddle search and single point, in our DFT code, 4 runs (182 atoms): 339 to 926 s each on 8 vCPUs (AMD EPYC).", "single points in HSE06, DD-PBE0, HISS, with the search for lower states, in our DFT code, 6 runs (182 atoms): 38 to 40 s each on one H200.", "HSE06 saddle search and single point, in our DFT code, 3 runs (182 atoms): 31 to 52 s each on one H200.", "r²SCAN relaxation and single point, in our DFT code, 3 runs (182 atoms): 309 to 357 s each on 8 vCPUs (AMD EPYC, Intel Xeon).", "HSE06 relaxation and single point, in our DFT code, 3 runs (182 atoms): 22 to 27 s each on one H200.", "the whole cell's rough r²SCAN force constants, by finite differences, in our DFT code, 4 runs (182 atoms): 193 to 251 s each on one H200."]}